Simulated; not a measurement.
{"formula": "CsAlPH", "space_group": "P6_3mc", "property": "orbital make-up of the electronic states", "method": {"name": "r²SCAN, with Löwdin's projections of the states", "program": "our DFT code", "known_error": "In our tests on 61 crystals, our DFT code and VASP agreed within 0.05 eV on a centre and 1 point on a share nine times in ten, but another choice of orbitals often changes a share by 10 to 60% of itself, and typically moves a centre by 0.1 eV, or by 0.3 for an early metal's d and 0.7 for a metal's p."}, "notes": ["Our DFT code projects the states on free atoms' orbitals, made orthogonal by Löwdin's method, and our own script averages over energy, so counts and shares are approximate.", "A shell's centre is the mean energy of the middle 80% of its filled states, over all its element's atoms, and its marks are the means around their 10% and 90% points. Its count includes its share of the bonds, so a formally empty shell has one too.", "Energies are from the valence-band top, and states are counted down to −12 eV, or −17 for Cs 5p, Al 3p and P 3p. A shell may have gaps between its marks, so its centre is a mean and needn't be a level. Weight in a distant band can pull a mark far out, and the centre too.", "The shares of the highest filled and the lowest empty state are means over any states that are degenerate with them. Those within 0.3 eV can differ, since a flatter band nearby can outweigh that state.", "The empty d shell of Cs isn't projected on, so the other atoms' shares take in part of that weight.", "These states are calculated without spin–orbit coupling, which would split Cs 5p.", "The remaining notes are on the crystal's structure and ground state.", "The gap in r²SCAN is typically 20 to 30% too narrow, by our tests."], "caution": "Some of these results are doubtful; see the notes after them.", "values": {"filled_shells": {"Cs 5p": {"electrons_per_atom": 5.9, "centre_eV": -8.8, "lower_mark_eV": -9.7, "upper_mark_eV": -8.1}, "Al 3p": {"electrons_per_atom": 1.8, "centre_eV": null, "lower_mark_eV": null, "upper_mark_eV": -0.8}, "P 3p": {"electrons_per_atom": 4.2, "centre_eV": -1.32, "lower_mark_eV": -4.1, "upper_mark_eV": -0.3}, "H 1s": {"electrons_per_atom": 1.3, "centre_eV": -3.34, "lower_mark_eV": -6.3, "upper_mark_eV": -0.5}}, "shares_within_0.3_eV_of_the_valence_band_top_percent": {"P 3p": 73, "H 1s": 13, "Al 3p": 5, "the rest": 9}, "shares_within_0.3_eV_of_the_conduction_band_bottom_percent": {"Al 3p": 33, "P 3p": 4, "H 1s": 3, "the rest": 59}, "shares_of_the_highest_filled_state_percent": {"P 3p": 66, "H 1s": 27, "Al 3p": 1, "the rest": 6}, "shares_of_the_lowest_empty_state_percent": {"Al 3p": 35, "P 3p": 4, "H 1s": 4, "the rest": 57}}, "structure": {"cell": {"a": 4.002, "c": 13.532}, "sites": [["Cs", "2b", "1/3", "2/3", 0], ["Al", "2a", 0, 0, 0.244], ["P", "2b", "1/3", "2/3", 0.2955], ["H", "2a", 0, 0, 0.1218]], "relaxed_in": "r²SCAN", "starting_structure": "a guess, made by putting other elements into another crystal's structure, and relaxing or resizing it with learned potentials"}, "ground_state": {"method": "r²SCAN", "program": "our DFT code", "energy_above_hull_meV_per_atom": 7, "magnetic_order": "none"}, "notes_on_the_results": {"notes": ["Part of Al 3p lies far down, among the s bands, which pull its lower mark down to −9.5 eV, and can pull its centre too, which comes out at −3.59 eV, so neither is given as a value.", "The highest energy at which Cs 5p holds most of the states is −8.20 eV, and the next band begins 3.00 eV above that.", "The rest of the states lies in shells that aren't named, such as most elements' outer s, or in no orbital, as between the atoms. At the conduction-band bottom it is so large that the named shells are a poor description. Most metals' empty p shells aren't projected on, so their neighbours' counts and shares take in part of that weight."]}, "run_times": {"this_property": ["Our DFT code, r²SCAN single point with density of states (8 atoms, 147 k-points, 1,024-point k-mesh for the density of states): 9 s on 16 vCPUs (Intel Xeon)."]}}